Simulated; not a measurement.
{"subject": "Diffusion of O along the Σ5 (310)[001] symmetric tilt boundary of Ir (fcc)", "series": ["Solutes and the host's own atoms diffusing along the Σ5 (310)[001] symmetric tilt boundary of Ir (fcc), in which the moving element changes", "Diffusion of O along grain boundaries of Ir (fcc), in which the boundary changes", "Diffusion of O along the Σ5 (310)[001] symmetric tilt boundary of metals, in which the host changes"], "method": "Plane-wave PAW r²SCAN, at a cutoff of 570 eV, with no spin–orbit coupling, zero-point energy, tunnelling or entropy. The periodic cell has 176 sites and one defect, 9.8 Å from its images. Its size is fixed, as are the atoms at its second boundary, 13.8 Å away. The perfect crystal's cell has 108 sites, and meshes that are about as dense. A learned potential proposed the defect's forms and the hops between them, some of several atoms at once, within about 4.5 Å of the boundary. An optimiser of ours then relaxed on r²SCAN's forces the forms that might be lowest, and the forms and saddles of the lowest routes, aiming at 0.03 eV/Å, on 4 k-points and with a Gaussian smearing of 0.25 eV. Those runs had no spin. Hops in which atoms pass from site to site in a ring round the cell were left out. Each relaxed hop was traced from end to end, in steps that move no atom by more than about 1 Å, so a short one may have no points but its ends and its top. No frequencies were calculated. Each energy is a single point on 23 k-points, with a search for lower electronic states, extrapolated from a smearing of 0.15 eV. There the program solves a few k-points and interpolates to the rest, and the search's trials take a coarser mesh. The other methods are such single points on r²SCAN's deciding structures, on 23 k-points, scaled to their own volume of Ir: PBEsol (510 eV, lengths × 0.9959) and RPBE (510 eV, lengths × 1.011). Lengths, charges and moments are r²SCAN's. A route is a chain of hops that carries O on without end, at least partly along the named direction, and its migration barrier is its highest point over that defect's lowest form. Each activation energy counts from the lowest state in its own cell, so where the boundary binds the mover it can have a higher one than the crystal and still carry more. An activation energy adds the cost of forming that defect from the lowest state of O in the same cell, with the host's atoms taken from or given to the perfect crystal. O was made to travel only as an interstitial.", "known_errors": "In random cases without a gap, a second search, twice as hard and on another potential, changed the easiest direction's value by 0.03 eV on average (2% of the mean value), and by over 0.1 eV in 4 of 32, and the other direction's by 0.02 eV on average (1% of the mean value), and by over 0.1 eV in 3 of 32. In tests, mostly of metals' grain boundaries, a new search in a cell of about twice the area changed the easiest direction's value by 0.15 eV on average (8% of the mean value), and by over 0.1 eV in 7 of 12, and the other direction's by 0.13 eV on average (6% of the mean value), and by over 0.1 eV in 3 of 11. One ordered boundary or interface at 0 K isn't a real one, which is more disordered and has many routes.", "lab_check": "This sort missed its lab check, of activation energies in metals. Differences between guests in one metal were off by 0.41 eV, or 148% of their measured size. Differences between metals' self-diffusion were off by 0.50 eV, or 54% of their measured size. Most guests' measurements are of the triple product, which includes segregation, and were compared with the route's top over the guest in the perfect crystal. The median of three of our higher-energy boundaries stood for a polycrystal. Each was taken in its easiest direction, though a real polycrystal needs the harder ones too.", "clean_boundary": {"method": "r²SCAN", "crystal": "fcc", "sigma": 5, "disorientation_deg": 36.87, "energy_J_m2": 1.66, "excess_volume_A": 0.41, "work_of_separation_J_m2": 5.01, "roomiest_hole_radius_A": 2.13, "roomiest_hole_radius_in_the_bulk_A": 1.92, "repeat_in_coincidence_cells": 1, "found_by": "A search of 1,660 trials on interatomic potentials, ranked by the learned PET-MAD, varied the grains' slide, the boundary's number of atoms and its repeat, at the crystal's composition. r²SCAN relaxed the lowest candidates, and this is the lowest of those that ended soundly, or the simplest that ties with it."}, "in_the_perfect_crystal": [{"defect": "O on a site", "searched": {"PET-MAD": {"starts": 5, "forms": 1}, "r²SCAN": {"forms": 1}}, "forms": [{"form": "A", "O": {"neighbours_A": {"Ir": [1.98, 1.98, 1.98]}, "next_atom_beyond_those_A": 2.99, "Voronoi_volume_A3": 13.6, "from_the_nearest_Ir_site_A": 1.2, "Bader_charge_e": -0.85}, "over_the_lowest_form_eV": {"r²SCAN": 0.0}}], "lowest_form_over_the_lowest_state_of_O_here_eV": {"r²SCAN": 0.0, "PBEsol": 0.0, "RPBE": 0.0}}, {"defect": "O as an interstitial", "searched": {"PET-MAD": {"starts": 23, "forms": 2, "paths": 8}, "r²SCAN": {"forms": 2, "paths": 2}}, "forms": [{"form": "A", "O": {"neighbours_A": {"Ir": [1.94, 1.94, 1.94, 1.94]}, "next_atom_beyond_those_A": 3.19, "Voronoi_volume_A3": 10.7, "Bader_charge_e": -0.95}, "over_the_lowest_form_eV": {"r²SCAN": 0.0}}, {"form": "B", "O": {"neighbours_A": {"Ir": [1.91, 1.92, 2.1, 2.11, 2.46, 2.48]}, "next_atom_beyond_those_A": 2.92, "Voronoi_volume_A3": 9.6, "Bader_charge_e": -0.93}, "over_the_lowest_form_eV": {"r²SCAN": 2.51}}], "lowest_form_over_the_lowest_state_of_O_here_eV": {"r²SCAN": 0.3, "PBEsol": 0.3, "RPBE": 0.42}, "main_hops": [{"hop": 1, "between_forms": ["A", "B"], "atoms_that_move_A": [["O", 1.28]], "O_at_the_top": {"neighbours_A": {"Ir": [1.91, 1.91, 1.91]}, "next_atom_beyond_those_A": 2.51, "Voronoi_volume_A3": 9.9, "Bader_charge_e": -0.94}, "top_over_its_two_ends_eV": {"r²SCAN": [2.56, 0.05]}, "top_over_the_lowest_form_eV": {"r²SCAN": 2.56}}], "lowest_route_in_any_direction": {"hops_in_a_repeat": 2, "repeat_A": 2.72, "highest_hop": 1, "migration_barrier_eV": {"r²SCAN": 2.56, "PBEsol": 2.35, "RPBE": 2.21}}}], "at_the_boundary": [{"defect": "O on a site", "searched": {"PET-MAD": {"starts": 23, "forms": 9}, "r²SCAN": {"forms": 3}}, "forms": [{"form": "A", "O": {"height_A": 0.13, "neighbours_A": {"Ir": [1.97, 2.02, 2.1]}, "next_atom_beyond_those_A": 2.8, "Voronoi_volume_A3": 14.9, "from_the_nearest_Ir_site_A": 1.27, "Bader_charge_e": -0.88}, "over_the_lowest_form_eV": {"r²SCAN": 0.0}}], "lowest_form_over_the_lowest_state_of_O_here_eV": {"r²SCAN": 0.43, "PBEsol": 0.46, "RPBE": 0.35}}, {"defect": "O as an interstitial", "searched": {"PET-MAD": {"starts": 69, "forms": 17, "paths": 630}, "r²SCAN": {"forms": 8, "paths": 10, "further_tops_looked_at": 16}}, "forms": [{"form": "A", "O": {"height_A": 0.71, "neighbours_A": {"Ir": [1.95, 1.97, 1.98]}, "next_atom_beyond_those_A": 2.91, "Voronoi_volume_A3": 13.1, "Bader_charge_e": -0.89}, "host_atoms_well_off_their_sites": 1, "over_the_lowest_form_eV": {"r²SCAN": 0.0}}, {"form": "B", "O": {"height_A": 0.37, "neighbours_A": {"Ir": [1.98, 2.01, 2.04, 2.13]}, "next_atom_beyond_those_A": 2.84, "Voronoi_volume_A3": 11.2, "Bader_charge_e": -0.91}, "over_the_lowest_form_eV": {"r²SCAN": 0.18}}, {"form": "C", "O": {"height_A": 0.73, "neighbours_A": {"Ir": [2.03, 2.04, 2.04, 2.1]}, "next_atom_beyond_those_A": 2.76, "Voronoi_volume_A3": 12.0, "Bader_charge_e": -0.93}, "over_the_lowest_form_eV": {"r²SCAN": 0.34}}, {"form": "D", "O": {"height_A": 0.13, "neighbours_A": {"Ir": [1.95, 2.01, 2.07, 2.1]}, "next_atom_beyond_those_A": 2.75, "Voronoi_volume_A3": 11.8, "Bader_charge_e": -0.92}, "over_the_lowest_form_eV": {"r²SCAN": 0.45}}, {"form": "E", "O": {"height_A": 0.3, "neighbours_A": {"Ir": [1.9, 2.1, 2.1, 2.14]}, "next_atom_beyond_those_A": 2.69, "Voronoi_volume_A3": 12.3, "Bader_charge_e": -0.92}, "over_the_lowest_form_eV": {"r²SCAN": 0.89}}], "lowest_form_over_the_lowest_state_of_O_here_eV": {"r²SCAN": 0.0, "PBEsol": 0.0, "RPBE": 0.0}, "main_hops": [{"hop": 1, "between_forms": ["C", "B"], "atoms_that_move_A": [["O", 1.47]], "O_at_the_top": {"height_A": 0.41, "neighbours_A": {"Ir": [2.0, 2.06, 2.07, 2.32, 2.35]}, "next_atom_beyond_those_A": 3.04, "Voronoi_volume_A3": 11.9, "Bader_charge_e": -0.94}, "top_over_its_two_ends_eV": {"r²SCAN": [0.35, 0.5]}, "top_over_the_lowest_form_eV": {"r²SCAN": 0.69}}, {"hop": 2, "between_forms": ["B", "D"], "atoms_that_move_A": [["O", 0.96]], "O_at_the_top": {"height_A": 0.56, "neighbours_A": {"Ir": [1.9, 1.92, 1.95]}, "next_atom_beyond_those_A": 2.77, "Voronoi_volume_A3": 12.3, "Bader_charge_e": -0.9}, "top": "A saddle that converged only to 0.22 eV/Å.", "top_over_its_two_ends_eV": {"r²SCAN": [0.57, 0.3]}, "top_over_the_lowest_form_eV": {"r²SCAN": 0.75}}, {"hop": 3, "between_forms": ["B", "B"], "atoms_that_move_A": [["O", 1.21]], "O_at_the_top": {"height_A": 0.08, "neighbours_A": {"Ir": [2.04, 2.09, 2.12, 2.15]}, "next_atom_beyond_those_A": 2.63, "Voronoi_volume_A3": 11.3, "Bader_charge_e": -0.92}, "top_over_its_two_ends_eV": {"r²SCAN": [0.62, 0.62]}, "top_over_the_lowest_form_eV": {"r²SCAN": 0.8}}, {"hop": 4, "between_forms": ["B", "E"], "atoms_that_move_A": [["O", 1.33]], "O_at_the_top": {"height_A": 0.31, "neighbours_A": {"Ir": [2.06, 2.11, 2.11, 2.16, 2.24]}, "next_atom_beyond_those_A": 2.96, "Voronoi_volume_A3": 11.6, "Bader_charge_e": -0.93}, "top_over_its_two_ends_eV": {"r²SCAN": [0.77, 0.05]}, "top_over_the_lowest_form_eV": {"r²SCAN": 0.95}}, {"hop": 5, "between_forms": ["E", "C"], "atoms_that_move_A": [["O", 1.17]], "O_at_the_top": {"height_A": 0.41, "neighbours_A": {"Ir": [1.89, 1.99, 2.05]}, "next_atom_beyond_those_A": 2.51, "Voronoi_volume_A3": 12.3, "Bader_charge_e": -0.92}, "top_over_its_two_ends_eV": {"r²SCAN": [0.13, 0.69]}, "top_over_the_lowest_form_eV": {"r²SCAN": 1.03}}, {"hop": 6, "between_forms": ["D", "D"], "atoms_that_move_A": [["O", 1.77]], "O_at_the_top": {"height_A": 0.06, "neighbours_A": {"Ir": [1.99, 2.0, 2.04, 2.37, 2.37]}, "next_atom_beyond_those_A": 2.93, "Voronoi_volume_A3": 11.7, "Bader_charge_e": -0.94}, "top_over_its_two_ends_eV": {"r²SCAN": [0.98, 0.98]}, "top_over_the_lowest_form_eV": {"r²SCAN": 1.42}}], "lowest_route_along_[001]": {"hops_in_a_repeat": 4, "repeat_A": {"[001]": 3.84, "[1-30]": 0.0}, "highest_hop": 6, "migration_barrier_eV": {"r²SCAN": 1.42, "PBEsol": 1.39, "RPBE": 1.35}}, "lowest_route_along_[1-30]": {"hops_in_a_repeat": 6, "repeat_A": {"[001]": 0.0, "[1-30]": 6.08}, "highest_hop": 5, "migration_barrier_eV": {"r²SCAN": 1.03, "PBEsol": 0.92, "RPBE": 0.93}}}], "result": {"in the perfect crystal": {"carried_in_r²SCAN_by": "O as an interstitial", "activation_energy_eV": {"r²SCAN": 2.86, "PBEsol": 2.65, "RPBE": 2.63}}, "along [001]": {"carried_in_r²SCAN_by": "O as an interstitial", "activation_energy_eV": {"r²SCAN": 1.42, "PBEsol": 1.39, "RPBE": 1.35}}, "along [1-30]": {"carried_in_r²SCAN_by": "O as an interstitial", "activation_energy_eV": {"r²SCAN": 1.03, "PBEsol": 0.92, "RPBE": 0.93}}, "segregation_energy_eV_negative_if_bound": {"r²SCAN": -1.5, "PBEsol": -1.67, "RPBE": -1.41}, "easiest_top_over_the_lowest_state_in_the_perfect_crystal_eV": {"r²SCAN": -0.48, "PBEsol": -0.75, "RPBE": -0.48}, "easiest_direction_less_the_perfect_crystal_eV": {"r²SCAN": -1.84, "PBEsol": -1.73, "RPBE": -1.7}, "agreement": "The methods agree on the sign. In r²SCAN, PBEsol and RPBE the activation energy is lower along the boundary. They span 0.14 eV, or 8% of the largest.", "with_the_segregation_energy_counted": {"about": "That difference plus the segregation energy is the change in the activation energy of the flux of O, while it's dilute and in equilibrium with the perfect crystal. A strongly bound one soon fills its sites, and then gains less.", "easiest_direction_less_the_perfect_crystal_eV": {"r²SCAN": -3.34, "PBEsol": -3.4, "RPBE": -3.11}, "agreement": "The methods agree on the sign. In r²SCAN, PBEsol and RPBE that flux has a lower activation energy along the boundary. They span 0.29 eV, or 9% of the largest."}, "log10_rates": {"about": "The common logarithm of (kT/h) exp(−E/kT), per second, with that activation energy as E. The prefactor is assumed, and entropies and correlation are left out, so it may be off by a few powers of ten.", "at_100_C": {"easiest direction": {"r²SCAN": -1.0, "PBEsol": 0.5, "RPBE": 0.3, "spread": 1.5}, "perfect crystal": {"r²SCAN": -25.7, "PBEsol": -22.9, "RPBE": -22.6, "spread": 3.1}}, "at_400_C": {"easiest direction": {"r²SCAN": 5.4, "PBEsol": 6.3, "RPBE": 6.2, "spread": 0.9}, "perfect crystal": {"r²SCAN": -8.3, "PBEsol": -6.7, "RPBE": -6.5, "spread": 1.8}}}}, "structures": {"of": "O as an interstitial, at the boundary, relaxed in r²SCAN", "cell_A": [[7.69, 6.0794, 0.0], [-7.69, 6.0794, 0.0], [0.0, 0.0, 27.5599]], "boundary_at_z_A": 13.78, "symbols": "Ir Ir Ir Ir Ir Ir Ir Ir Ir Ir Ir Ir Ir Ir Ir Ir Ir Ir Ir Ir Ir Ir Ir Ir Ir Ir Ir Ir Ir Ir Ir Ir Ir Ir Ir Ir Ir Ir Ir Ir Ir Ir Ir Ir Ir Ir Ir Ir Ir Ir Ir Ir Ir Ir Ir Ir Ir Ir Ir Ir Ir Ir Ir Ir Ir Ir Ir Ir Ir Ir Ir Ir Ir Ir Ir Ir Ir Ir Ir Ir Ir Ir Ir Ir Ir Ir Ir Ir Ir Ir Ir Ir Ir Ir Ir Ir Ir Ir Ir Ir Ir Ir Ir Ir Ir Ir Ir Ir Ir Ir Ir Ir Ir Ir Ir Ir Ir Ir Ir Ir Ir Ir Ir Ir Ir Ir Ir Ir Ir Ir Ir Ir Ir Ir Ir Ir Ir Ir Ir Ir Ir Ir Ir Ir Ir Ir Ir Ir Ir Ir Ir Ir Ir Ir Ir Ir Ir Ir Ir Ir Ir Ir Ir Ir Ir Ir Ir Ir Ir Ir Ir Ir Ir Ir Ir Ir O", "lowest_form_A": [[-0.96, 8.61, 0.59], [-2.88, 6.67, 1.09], [-0.96, 10.94, 1.81], [-0.96, 7.9, 25.75], [-2.88, 9.71, 26.47], [-0.96, 11.64, 26.97], [2.88, 2.53, 0.59], [0.96, 0.59, 1.09], [2.88, 4.87, 1.81], [2.88, 1.83, 25.75], [0.96, 3.63, 26.47], [2.88, 5.57, 26.97], [2.88, 8.61, 0.59], [0.96, 6.67, 1.09], [2.88, 10.94, 1.81], [2.88, 7.9, 25.75], [0.96, 9.71, 26.47], [2.88, 11.64, 26.97], [6.73, 8.61, 0.59], [4.81, 6.67, 1.09], [6.73, 10.94, 1.81], [6.73, 7.9, 25.75], [4.81, 9.71, 26.47], [6.73, 11.64, 26.97], [-2.88, 9.1, 2.31], [-0.96, 7.31, 2.91], [-2.88, 11.54, 3.53], [-0.96, 9.73, 4.18], [-2.88, 7.92, 4.75], [-0.96, 12.17, 5.34], [-2.88, 10.37, 5.96], [-0.96, 8.53, 6.58], [-2.88, 6.73, 7.16], [-0.96, 10.97, 7.78], [-2.87, 9.16, 8.38], [-0.96, 7.33, 8.99], [-2.88, 11.6, 9.59], [-0.96, 9.77, 10.2], [-2.88, 7.95, 10.79], [-0.95, 6.19, 11.44], [-2.88, 10.37, 11.96], [-0.94, 8.64, 12.64], [-3.0, 6.8, 13.14], [-2.88, 9.57, 14.37], [-0.97, 11.51, 14.88], [-2.92, 7.24, 15.71], [-0.96, 9.08, 16.14], [-2.89, 10.87, 16.71], [-0.94, 6.67, 17.38], [-2.88, 8.47, 18.01], [-0.97, 10.3, 18.56], [-2.88, 6.04, 19.16], [-0.97, 7.87, 19.81], [-2.9, 9.71, 20.4], [-0.97, 11.5, 20.98], [-2.89, 7.27, 21.6], [-0.97, 9.09, 22.21], [-2.88, 10.92, 22.82], [-0.96, 6.66, 23.38], [-2.89, 8.48, 24.03], [-0.96, 10.33, 24.65], [-2.88, 12.13, 25.25], [0.96, 3.03, 2.31], [2.88, 1.23, 2.91], [0.96, 5.46, 3.54], [2.88, 3.65, 4.18], [0.96, 1.84, 4.75], [2.88, 6.1, 5.35], [0.96, 4.28, 5.97], [2.88, 2.44, 6.6], [0.96, 0.65, 7.16], [2.88, 4.89, 7.79], [0.96, 3.08, 8.42], [2.88, 1.25, 9.0], [0.96, 5.52, 9.59], [2.89, 3.71, 10.22], [0.95, 1.85, 10.84], [2.87, 0.06, 11.43], [0.98, 4.31, 12.01], [2.88, 2.49, 12.61], [0.96, 0.54, 13.19], [1.1, 3.35, 14.37], [2.87, 5.41, 14.89], [0.96, 1.11, 15.64], [2.9, 2.99, 16.15], [0.92, 4.82, 16.68], [2.86, 0.56, 17.36], [0.94, 2.4, 17.97], [2.87, 4.21, 18.56], [0.94, -0.04, 19.17], [2.87, 1.78, 19.77], [0.96, 3.62, 20.39], [2.88, 5.42, 20.98], [0.95, 1.19, 21.59], [2.88, 3.01, 22.21], [0.96, 4.84, 22.81], [2.88, 0.58, 23.38], [0.96, 2.4, 24.02], [2.88, 4.25, 24.65], [0.96, 6.05, 25.25], [0.96, 9.1, 2.31], [2.89, 7.31, 2.91], [0.96, 11.54, 3.53], [2.88, 9.73, 4.18], [0.96, 7.92, 4.75], [2.89, 12.17, 5.35], [0.97, 10.36, 5.96], [2.89, 8.52, 6.6], [0.96, 6.73, 7.17], [2.89, 10.97, 7.79], [0.96, 9.15, 8.39], [2.89, 7.33, 9.01], [0.96, 11.59, 9.57], [2.9, 9.79, 10.24], [0.97, 7.94, 10.84], [2.91, 6.13, 11.44], [0.97, 10.38, 11.96], [2.89, 8.58, 12.64], [1.04, 6.69, 13.18], [0.95, 9.57, 14.37], [2.86, 11.49, 14.89], [0.99, 7.24, 15.61], [2.86, 9.07, 16.14], [0.95, 10.86, 16.72], [2.87, 6.65, 17.35], [0.95, 8.46, 18.01], [2.87, 10.29, 18.57], [0.96, 6.03, 19.15], [2.89, 7.86, 19.77], [0.97, 9.71, 20.4], [2.88, 11.51, 20.98], [0.96, 7.27, 21.59], [2.88, 9.09, 22.21], [0.96, 10.92, 22.82], [2.88, 6.66, 23.38], [0.96, 8.48, 24.03], [2.88, 10.33, 24.65], [0.96, 12.13, 25.25], [4.81, 9.11, 2.31], [6.73, 7.31, 2.91], [4.81, 11.54, 3.54], [6.73, 9.73, 4.18], [4.81, 7.92, 4.75], [6.73, 12.17, 5.35], [4.81, 10.36, 5.97], [6.73, 8.52, 6.6], [4.81, 6.72, 7.16], [6.73, 10.97, 7.79], [4.81, 9.16, 8.42], [6.73, 7.33, 9.01], [4.82, 11.6, 9.59], [6.73, 9.79, 10.23], [4.82, 7.94, 10.86], [6.73, 6.11, 11.44], [4.8, 10.4, 12.01], [6.72, 8.51, 12.7], [4.82, 6.62, 13.19], [4.7, 9.49, 14.39], [6.83, 10.88, 13.79], [4.79, 7.21, 15.62], [6.72, 9.11, 16.09], [4.77, 10.86, 16.74], [6.72, 6.64, 17.34], [4.81, 8.47, 17.97], [6.72, 10.3, 18.52], [4.8, 6.04, 19.16], [6.72, 7.86, 19.77], [4.8, 9.7, 20.4], [6.72, 11.5, 20.97], [4.8, 7.27, 21.6], [6.73, 9.09, 22.21], [4.8, 10.92, 22.81], [6.72, 6.66, 23.38], [4.81, 8.48, 24.02], [6.73, 10.33, 24.65], [4.81, 12.13, 25.25], [-1.59, 6.49, 14.49]], "top_of_the_easiest_route_A": [[-0.96, 8.61, 0.59], [-2.88, 6.67, 1.09], [-0.96, 10.94, 1.81], [-0.96, 7.9, 25.75], [-2.88, 9.71, 26.47], [-0.96, 11.64, 26.97], [2.88, 2.53, 0.59], [0.96, 0.59, 1.09], [2.88, 4.87, 1.81], [2.88, 1.83, 25.75], [0.96, 3.63, 26.47], [2.88, 5.57, 26.97], [2.88, 8.61, 0.59], [0.96, 6.67, 1.09], [2.88, 10.94, 1.81], [2.88, 7.9, 25.75], [0.96, 9.71, 26.47], [2.88, 11.64, 26.97], [6.73, 8.61, 0.59], [4.81, 6.67, 1.09], [6.73, 10.94, 1.81], [6.73, 7.9, 25.75], [4.81, 9.71, 26.47], [6.73, 11.64, 26.97], [-2.88, 9.11, 2.31], [-0.96, 7.32, 2.91], [-2.89, 11.55, 3.53], [-0.97, 9.74, 4.18], [-2.89, 7.94, 4.74], [-0.97, 12.19, 5.35], [-2.89, 10.38, 5.96], [-0.97, 8.54, 6.59], [-2.89, 6.75, 7.16], [-0.97, 10.99, 7.79], [-2.9, 9.19, 8.4], [-0.96, 7.35, 9.0], [-2.9, 11.63, 9.58], [-0.98, 9.82, 10.22], [-2.88, 8.0, 10.81], [-0.95, 6.17, 11.43], [-2.89, 10.41, 11.98], [-0.96, 8.58, 12.66], [-2.79, 6.74, 13.18], [-2.88, 9.55, 14.37], [-0.95, 11.48, 14.85], [-2.87, 7.21, 15.62], [-0.96, 9.06, 16.13], [-2.88, 10.86, 16.69], [-0.95, 6.63, 17.35], [-2.88, 8.45, 17.99], [-0.96, 10.27, 18.55], [-2.88, 6.02, 19.17], [-0.96, 7.84, 19.78], [-2.88, 9.69, 20.4], [-0.96, 11.49, 20.97], [-2.88, 7.26, 21.6], [-0.96, 9.08, 22.21], [-2.88, 10.91, 22.82], [-0.96, 6.65, 23.38], [-2.88, 8.47, 24.03], [-0.96, 10.33, 24.65], [-2.88, 12.12, 25.25], [0.96, 3.03, 2.31], [2.88, 1.24, 2.91], [0.96, 5.47, 3.53], [2.88, 3.66, 4.17], [0.95, 1.86, 4.75], [2.88, 6.11, 5.34], [0.96, 4.3, 5.96], [2.88, 2.47, 6.57], [0.95, 0.67, 7.16], [2.87, 4.91, 7.78], [0.95, 3.11, 8.39], [2.87, 1.28, 9.0], [0.95, 5.55, 9.58], [2.87, 3.74, 10.22], [0.93, 1.92, 10.8], [2.92, 0.14, 11.37], [0.94, 4.32, 11.98], [2.88, 2.61, 12.64], [0.79, 0.7, 13.15], [0.96, 3.46, 14.37], [2.88, 5.4, 14.86], [0.96, 1.12, 15.63], [2.89, 2.97, 16.1], [0.96, 4.77, 16.69], [2.9, 0.56, 17.37], [0.97, 2.37, 17.98], [2.89, 4.18, 18.55], [0.96, -0.06, 19.17], [2.89, 1.77, 19.79], [0.97, 3.6, 20.4], [2.89, 5.41, 20.97], [0.96, 1.18, 21.6], [2.89, 3.0, 22.22], [0.96, 4.83, 22.82], [2.88, 0.57, 23.38], [0.96, 2.39, 24.03], [2.89, 4.25, 24.65], [0.96, 6.05, 25.25], [0.96, 9.11, 2.31], [2.88, 7.32, 2.91], [0.96, 11.55, 3.53], [2.88, 9.74, 4.18], [0.96, 7.94, 4.75], [2.88, 12.19, 5.35], [0.96, 10.38, 5.97], [2.88, 8.54, 6.6], [0.95, 6.75, 7.16], [2.87, 10.99, 7.8], [0.95, 9.18, 8.42], [2.87, 7.35, 9.01], [0.95, 11.63, 9.59], [2.86, 9.81, 10.25], [0.96, 7.97, 10.85], [2.87, 6.16, 11.46], [0.89, 10.39, 12.0], [2.87, 8.59, 12.67], [0.96, 6.66, 13.2], [0.96, 9.51, 14.39], [2.92, 11.35, 15.11], [0.96, 7.19, 15.63], [2.89, 8.99, 16.15], [0.94, 10.84, 16.73], [2.89, 6.61, 17.35], [0.96, 8.44, 17.99], [2.89, 10.27, 18.57], [0.97, 6.01, 19.16], [2.89, 7.84, 19.77], [0.96, 9.69, 20.4], [2.89, 11.49, 20.98], [0.96, 7.26, 21.59], [2.89, 9.08, 22.21], [0.96, 10.91, 22.82], [2.88, 6.65, 23.38], [0.96, 8.47, 24.02], [2.88, 10.33, 24.65], [0.96, 12.12, 25.25], [4.81, 9.11, 2.31], [6.73, 7.32, 2.91], [4.8, 11.55, 3.53], [6.72, 9.74, 4.18], [4.8, 7.93, 4.75], [6.72, 12.19, 5.35], [4.8, 10.38, 5.97], [6.72, 8.55, 6.6], [4.8, 6.75, 7.16], [6.71, 11.0, 7.79], [4.79, 9.18, 8.41], [6.71, 7.36, 9.0], [4.79, 11.63, 9.58], [6.72, 9.82, 10.22], [4.78, 7.98, 10.85], [6.68, 6.18, 11.43], [4.8, 10.42, 11.98], [6.68, 8.62, 12.64], [4.78, 6.66, 13.19], [4.8, 9.55, 14.38], [6.74, 11.49, 14.85], [4.81, 7.2, 15.62], [6.73, 9.06, 16.12], [4.84, 10.85, 16.74], [6.73, 6.63, 17.34], [4.82, 8.44, 17.99], [6.74, 10.26, 18.56], [4.81, 6.01, 19.16], [6.74, 7.84, 19.77], [4.81, 9.69, 20.4], [6.74, 11.49, 20.97], [4.81, 7.25, 21.59], [6.73, 9.08, 22.21], [4.81, 10.91, 22.82], [6.73, 6.65, 23.38], [4.81, 8.47, 24.02], [6.73, 10.33, 24.65], [4.81, 12.12, 25.25], [2.55, -0.2, 13.36]]}, "run_times": ["search for forms and paths on the learned potential PET-MAD, 17 runs (108 to 177 atoms): 2 to 3,447 s each on 8 vCPUs (AMD EPYC, Intel Xeon).", "search for forms and paths on the learned potential PET-MAD (177 atoms): 3,120 s on 16 vCPUs (AMD EPYC).", "r²SCAN relaxations of forms, paths and saddles in the DFT code, 28 runs (176 to 177 atoms): 376 to 3,766 s each on 16 vCPUs (AMD EPYC, AMD EPYC 9755, Intel Xeon, Intel Xeon 6975P-C).", "r²SCAN single point, with a search for lower electronic states, in the DFT code, 15 runs (109 to 177 atoms): 42 to 92 s each on one H100.", "PBEsol stresses of the perfect crystal, for its lattice, in the DFT code (1 atoms): 5 s on 16 vCPUs (AMD EPYC).", "PBEsol single point, with a search for lower electronic states, in the DFT code, 5 runs (108 to 177 atoms): 28 to 57 s each on one H100.", "RPBE stresses of the perfect crystal, for its lattice, in the DFT code (1 atoms): 5 s on 16 vCPUs (AMD EPYC).", "RPBE single point, with a search for lower electronic states, in the DFT code, 5 runs (108 to 177 atoms): 30 to 42 s each on one H100.", "r²SCAN single point, with a search for lower electronic states, in the DFT code, 2 runs (108 to 176 atoms): 49 to 62 s each on one H200.", "PBEsol single point, with a search for lower electronic states, in the DFT code, 2 runs (108 to 176 atoms): 22 to 33 s each on one H200.", "RPBE single point, with a search for lower electronic states, in the DFT code, 2 runs (108 to 176 atoms): 22 to 34 s each on one H200.", "r²SCAN relaxations of forms, paths and saddles in the DFT code, 5 runs (108 to 109 atoms): 278 to 2,405 s each on 8 vCPUs (AMD EPYC, Intel Xeon).", "r²SCAN single point, with a search for lower electronic states, in the DFT code (108 atoms): 643 s on 16 vCPUs (Intel Xeon 6975P-C).", "PBEsol single point, with a search for lower electronic states, in the DFT code, 2 runs (109 atoms): 147 to 233 s each on 16 vCPUs (AMD EPYC 9755, Intel Xeon).", "RPBE single point, with a search for lower electronic states, in the DFT code, 2 runs (109 atoms): 209 to 275 s each on 16 vCPUs (AMD EPYC 9755, Intel Xeon)."]}